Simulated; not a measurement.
{"material": "Fm-3m BaO(100) on R-3m Th₃N₄(0001)", "family": "junctions of semiconductors and insulators", "design": {"substrate": "Th3N4", "film": "BaO", "fit": 1}, "method": "One abrupt interface between two stoichiometric slabs in vacuum, at 0 K, with the film strained to the substrate. Indices are on the axes of each space group's standard setting. Each crystal was relaxed beforehand in r²SCAN+rVV10 in VASP. The learned potential PET-MAD ranked its faces and endings, and with D3 chose the arrangement, and but for magnetic metals and some other magnets set the film's thinning and inner displacements and each slab's far face, which DFT holds as they are. r²SCAN+rVV10 in our DFT code (PAW, 480 eV, dipole correction) relaxed up to 6 Å on each side of the interface, and the same atoms of each slab alone, for up to three pairs of endings. The values are those of the pair with the highest work of separation less the cost of its two cuts, which is the potential's less what the bare slabs gain in DFT. Band edges are those of the unstrained bulk crystals in HSE06, plus any spin–orbit shift from r²SCAN in VASP, lined up by the atoms' potentials in each slab's middle, and followed to the interface along any field there.", "check_against_measurements": {"summary": "The valence offsets were compared with published measurements on 103 pairs, whatever face was measured, and the conduction offsets on 40, many of them derived from measured gaps. They were 0.91 and 0.93 eV off (root mean square). Half of the valence offsets were within 0.38 eV, but 19 missed by over 1 eV, and the worst by 3.9 eV. Sorted afterwards, those with a face that is said to be made neutral by a partly filled plane, or with a warning of a field, did no better than predicting no change, and those with a gap of over 6 eV were about 1.2 eV off. The work and the dipole are unchecked. About a fifth of the library was added after this comparison: most of its magnets, ordered alloys and semimetals, every crystal of over 24 atoms, and those with Pr, Nd or a noble gas.", "properties": {"valence offset": {"bar": "missed, with a mean error in a change of 0.92 eV, against a bar of 0.35 and 1.76 for predicting no change", "least_change_taken_as_resolved": "0.95 eV"}, "conduction offset": {"bar": "missed, with a mean error in a change of 0.70 eV, against a bar of 0.35 and 1.42 for predicting no change", "least_change_taken_as_resolved": "0.95 eV"}}}, "known_limit": "Our DFT code often warns that a k-mesh, which is shifted off Γ, lacks the crystal's symmetry. For 107 bulk crystals with that warning, the HSE06 gaps were within 0.1 eV of VASP's. Its effect on the slabs is untested.", "warnings": ["Nothing tests how far the two crystals would react in time, or whether this interface could be grown. Other faces, endings or oxygen contents can give very different values."], "substrate": {"formula": "Th3N4", "space_group": "R-3m", "lattice_lengths_A": [3.872, 3.872, 27.299], "face": "(0001)", "cells_in_the_ending": 1, "outer_planes_before_relaxing": "N, Th at 0.6 Å, N at 2.4 Å", "on_the_relaxed_bare_face": "each element's outermost atom lies at a depth of 0.0 Å for N and 0.5 Å for Th", "hse06_gap_eV": 2.23, "r2scan_rvv10_gap_without_spin_orbit_coupling_eV": 1.74, "spin_orbit_coupling_included": true, "bare_ionisation_energy_eV": 4.82, "bare_electron_affinity_eV": 2.58}, "film": {"formula": "BaO", "space_group": "Fm-3m", "lattice_lengths_A": [5.516, 5.516, 5.516], "face": "(100)", "cells_in_the_ending": 1, "outer_planes_before_relaxing": "BaO, BaO at 2.8 Å", "on_the_relaxed_bare_face": "each element's outermost atom lies at a depth of 0.0 Å for Ba and 0.1 Å for O", "note": "The lattice lengths are the unstrained crystal's, and the bare levels the strained film's.", "hse06_gap_eV": 3.23, "r2scan_rvv10_gap_without_spin_orbit_coupling_eV": 2.27, "spin_orbit_coupling_included": true, "bare_ionisation_energy_eV": 4.19, "bare_electron_affinity_eV": 0.96}, "fit": "5 cells of BaO(100) on 6 of Th₃N₄(0001), with [011] along [1-210], in 77.9 Å² and 154 atoms; the film is strained by +3.2% and −0.7% in the plane and −0.6% along its normal", "values": {"valence_offset_eV": -1.4, "conduction_offset_eV": -0.41, "work_of_separation_J_per_m2": 0.79, "shortest_distance_across_A": 2.24, "interface_dipole_eV": -2.03, "alignment": "staggered (type II), with the lower conduction edge in BaO and the higher valence edge in Th₃N₄"}, "standard_errors": {}, "definitions": {"valence_offset_eV": "The film's valence edge less the substrate's.", "conduction_offset_eV": "The film's conduction edge less the substrate's.", "work_of_separation_J_per_m2": "The energy to part the interface into two relaxed slabs, with the film still strained.", "shortest_distance_across_A": "The shortest distance between an atom of the substrate and one of the film.", "interface_dipole_eV": "How far joining raises the film's levels against the substrate's, from where a common vacuum level puts them."}, "search": ["the learned potential PET-MAD, with D3's dispersion, relaxed 32 placings, and has a work of separation of 0.88 J/m² for this one", "Th₃N₄ ends, before relaxing and in one cell of its face, in N, Th at 0.6 Å, N at 2.4 Å", "BaO ends, before relaxing and in one cell of its face, in BaO, BaO at 2.8 Å"], "other_endings": [], "bonding": "shortest distance across 2.24 Å (O–Th, the film's atom first); contacts within 1.17 times their covalent radii and 0.7 Å of both atoms' shortest: O–Th 2.6 per nm² at 2.24–2.28 Å, Ba–N 7.7 per nm² at 2.76–3.32 Å, Ba–Th 2.6 per nm² at 3.66–3.78 Å", "structure": {"cell_A": [[3.872, 0.0, 0.0], [0.0, 20.12, 0.0], [0.0, 0.0, 50.4]], "symbols": "N Th N Th N Th N N Th N Th N Th N N Th N Th N Th N N Th N Th N Th N N Th N Th N Th N N Th N Th N Th N N Th N Th N Th N N Th N Th N Th N N Th N Th N Th N N Th N Th N Th N N Th N Th N Th N N Th N Th N Th N Ba O Ba O Ba O Ba O Ba O Ba O Ba O Ba O Ba O Ba O Ba O Ba O Ba O Ba O Ba O Ba O Ba O Ba O Ba O Ba O Ba O Ba O Ba O Ba O Ba O Ba O Ba O Ba O Ba O Ba O Ba O Ba O Ba O Ba O Ba O", "substrate_atoms": 84, "positions_from_the_learned_potential_A": [[1.92, 1.1, 7.4], [3.86, 2.22, 7.97], [1.94, 3.35, 9.79], [1.92, 1.11, 11.0], [0.0, 2.24, 12.18], [1.94, 3.35, 14.03], [1.94, 1.12, 14.6], [1.94, 3.35, 16.48], [1.94, 1.12, 17.05], [3.87, 2.24, 18.9], [3.71, 20.05, 20.14], [2.26, 1.4, 21.36], [3.83, 2.39, 23.06], [0.42, 0.23, 23.79], [3.86, 4.46, 7.4], [1.92, 5.57, 7.97], [0.01, 6.7, 9.79], [3.86, 4.46, 11.0], [1.94, 5.59, 12.18], [3.87, 6.71, 14.03], [0.0, 4.47, 14.6], [3.87, 6.71, 16.48], [3.87, 4.47, 17.05], [1.94, 5.59, 18.9], [1.99, 3.31, 20.03], [3.82, 4.53, 21.31], [1.99, 5.68, 22.99], [1.87, 3.54, 23.78], [1.92, 7.81, 7.4], [3.86, 8.93, 7.97], [1.94, 10.06, 9.79], [1.92, 7.81, 11.0], [0.0, 8.94, 12.18], [1.94, 10.06, 14.03], [1.94, 7.82, 14.6], [1.94, 10.06, 16.48], [1.94, 7.82, 17.05], [3.87, 8.94, 18.9], [0.01, 6.66, 20.0], [1.98, 7.78, 21.26], [3.8, 8.91, 22.89], [0.07, 6.75, 23.71], [3.86, 11.16, 7.4], [1.92, 12.28, 7.97], [0.01, 13.41, 9.79], [3.86, 11.16, 11.0], [1.94, 12.3, 12.18], [3.87, 13.41, 14.03], [0.0, 11.18, 14.6], [3.87, 13.41, 16.48], [3.87, 11.18, 17.05], [1.94, 12.3, 18.9], [1.93, 10.06, 19.96], [3.84, 11.02, 21.31], [1.88, 12.1, 22.92], [1.86, 9.92, 23.67], [1.92, 14.52, 7.4], [3.86, 15.63, 7.97], [1.94, 16.76, 9.79], [1.92, 14.52, 11.0], [-0.0, 15.65, 12.18], [1.94, 16.77, 14.03], [1.94, 14.53, 14.6], [1.94, 16.77, 16.48], [1.94, 14.53, 17.05], [3.87, 15.65, 18.9], [3.84, 13.52, 20.08], [1.94, 14.35, 21.32], [3.49, 15.38, 23.63], [3.82, 13.04, 23.79], [3.86, 17.87, 7.4], [1.92, 18.99, 7.97], [0.01, 20.12, 9.79], [3.86, 17.87, 11.0], [1.94, 19.0, 12.18], [3.87, 20.12, 14.03], [-0.0, 17.88, 14.6], [3.87, 20.12, 16.48], [3.87, 17.88, 17.05], [1.94, 19.0, 18.9], [1.75, 16.81, 20.37], [3.66, 17.96, 21.22], [2.35, 19.03, 23.66], [1.56, 16.71, 23.75], [0.83, 12.82, 43.0], [2.76, 14.83, 42.88], [2.77, 14.84, 40.3], [0.82, 12.83, 40.36], [0.83, 12.82, 37.55], [2.76, 14.84, 37.55], [2.76, 14.84, 34.8], [0.83, 12.82, 34.8], [0.83, 12.82, 32.06], [2.76, 14.84, 32.06], [2.79, 14.79, 29.4], [0.79, 13.01, 29.23], [1.39, 16.81, 26.59], [3.36, 15.28, 25.85], [0.83, 8.8, 43.0], [2.76, 10.8, 42.88], [2.77, 10.82, 40.3], [0.82, 8.8, 40.36], [0.83, 8.8, 37.55], [2.76, 10.81, 37.55], [2.76, 10.81, 34.8], [0.83, 8.8, 34.8], [0.83, 8.8, 32.06], [2.76, 10.81, 32.06], [2.73, 10.72, 29.32], [0.81, 8.84, 29.25], [0.53, 12.52, 26.49], [2.52, 10.92, 26.81], [0.83, 4.78, 43.0], [2.76, 6.78, 42.88], [2.77, 6.79, 40.3], [0.82, 4.78, 40.36], [0.83, 4.78, 37.55], [2.76, 6.79, 37.55], [2.76, 6.79, 34.8], [0.83, 4.78, 34.8], [0.83, 4.78, 32.06], [2.76, 6.79, 32.06], [2.75, 6.77, 29.33], [0.78, 4.76, 29.3], [0.98, 8.68, 26.46], [2.58, 6.74, 26.8], [0.83, 0.75, 43.0], [2.76, 2.75, 42.88], [2.77, 2.77, 40.3], [0.82, 0.75, 40.36], [0.83, 0.75, 37.55], [2.76, 2.76, 37.55], [2.76, 2.76, 34.8], [0.83, 0.75, 34.8], [0.83, 0.75, 32.06], [2.76, 2.76, 32.06], [2.7, 2.85, 29.32], [0.86, 0.56, 29.27], [0.58, 4.87, 26.46], [2.98, 2.69, 26.83], [0.83, 16.85, 43.0], [2.76, 18.85, 42.88], [2.77, 18.86, 40.3], [0.82, 16.85, 40.36], [0.83, 16.85, 37.55], [2.76, 18.86, 37.55], [2.76, 18.86, 34.8], [0.83, 16.85, 34.8], [0.83, 16.85, 32.06], [2.76, 18.86, 32.06], [2.83, 18.91, 29.38], [0.8, 16.84, 29.24], [0.99, 1.02, 26.52], [2.52, 18.95, 25.85]], "relaxed_positions_A": [[1.92, 1.1, 7.4], [3.86, 2.22, 7.97], [1.94, 3.35, 9.79], [1.92, 1.11, 11.0], [0.0, 2.24, 12.18], [1.94, 3.35, 14.03], [1.94, 1.12, 14.6], [1.94, 3.35, 16.48], [1.94, 1.12, 17.05], [3.87, 2.24, 18.9], [3.85, 20.09, 20.19], [2.07, 1.29, 21.28], [3.81, 2.38, 23.04], [0.3, 0.24, 23.71], [3.86, 4.46, 7.4], [1.92, 5.57, 7.97], [0.01, 6.7, 9.79], [3.86, 4.46, 11.0], [1.94, 5.59, 12.18], [3.87, 6.71, 14.03], [0.0, 4.47, 14.6], [3.87, 6.71, 16.48], [3.87, 4.47, 17.05], [1.94, 5.59, 18.9], [1.95, 3.32, 20.03], [3.84, 4.52, 21.29], [1.99, 5.68, 23.0], [1.84, 3.51, 23.75], [1.92, 7.81, 7.4], [3.86, 8.93, 7.97], [1.94, 10.06, 9.79], [1.92, 7.81, 11.0], [0.0, 8.94, 12.18], [1.94, 10.06, 14.03], [1.94, 7.82, 14.6], [1.94, 10.06, 16.48], [1.94, 7.82, 17.05], [3.87, 8.94, 18.9], [0.01, 6.67, 20.01], [1.97, 7.78, 21.24], [3.82, 8.92, 22.89], [0.08, 6.75, 23.69], [3.86, 11.16, 7.4], [1.92, 12.28, 7.97], [0.01, 13.41, 9.79], [3.86, 11.16, 11.0], [1.94, 12.3, 12.18], [3.87, 13.41, 14.03], [0.0, 11.18, 14.6], [3.87, 13.41, 16.48], [3.87, 11.18, 17.05], [1.94, 12.3, 18.9], [1.93, 10.07, 19.98], [3.86, 11.05, 21.29], [1.94, 12.14, 22.97], [1.87, 9.91, 23.65], [1.92, 14.52, 7.4], [3.86, 15.63, 7.97], [1.94, 16.76, 9.79], [1.92, 14.52, 11.0], [0.0, 15.65, 12.18], [1.94, 16.77, 14.03], [1.94, 14.53, 14.6], [1.94, 16.77, 16.48], [1.94, 14.53, 17.05], [3.87, 15.65, 18.9], [3.87, 13.5, 20.09], [1.96, 14.34, 21.36], [3.6, 15.42, 23.54], [3.88, 13.08, 23.78], [3.86, 17.87, 7.4], [1.92, 18.99, 7.97], [0.01, 20.12, 9.79], [3.86, 17.87, 11.0], [1.94, 19.0, 12.18], [3.87, 20.12, 14.03], [0.0, 17.88, 14.6], [3.87, 20.12, 16.48], [3.87, 17.88, 17.05], [1.94, 19.0, 18.9], [1.87, 16.84, 20.28], [3.77, 17.94, 21.23], [2.24, 19.03, 23.56], [1.66, 16.73, 23.75], [0.82, 12.85, 42.95], [2.75, 14.85, 42.82], [2.76, 14.87, 40.25], [0.81, 12.85, 40.3], [0.82, 12.85, 37.49], [2.75, 14.87, 37.49], [2.75, 14.87, 34.75], [0.82, 12.85, 34.75], [0.82, 12.85, 32.0], [2.75, 14.87, 32.0], [2.79, 14.84, 29.34], [0.79, 13.04, 29.27], [1.47, 16.8, 26.53], [3.44, 15.27, 25.81], [0.82, 8.83, 42.95], [2.75, 10.83, 42.82], [2.76, 10.84, 40.25], [0.81, 8.83, 40.3], [0.82, 8.83, 37.49], [2.75, 10.84, 37.49], [2.75, 10.84, 34.75], [0.82, 8.83, 34.75], [0.82, 8.83, 32.0], [2.75, 10.84, 32.0], [2.72, 10.76, 29.28], [0.8, 8.87, 29.22], [0.48, 12.62, 26.47], [2.48, 10.99, 26.78], [0.82, 4.8, 42.95], [2.75, 6.81, 42.82], [2.76, 6.82, 40.25], [0.81, 4.81, 40.3], [0.82, 4.81, 37.49], [2.75, 6.82, 37.49], [2.75, 6.82, 34.75], [0.82, 4.81, 34.75], [0.82, 4.81, 32.0], [2.75, 6.82, 32.0], [2.74, 6.8, 29.27], [0.73, 4.78, 29.27], [0.99, 8.73, 26.4], [2.53, 6.75, 26.75], [0.82, 0.78, 42.95], [2.75, 2.78, 42.82], [2.76, 2.8, 40.25], [0.81, 0.78, 40.3], [0.82, 0.78, 37.49], [2.75, 2.79, 37.49], [2.75, 2.79, 34.75], [0.82, 0.78, 34.75], [0.82, 0.78, 32.0], [2.75, 2.79, 32.0], [2.65, 2.88, 29.26], [0.85, 0.6, 29.26], [0.53, 4.87, 26.39], [2.93, 2.7, 26.78], [0.82, 16.88, 42.95], [2.75, 18.88, 42.82], [2.76, 18.89, 40.25], [0.81, 16.88, 40.3], [0.82, 16.88, 37.49], [2.75, 18.89, 37.49], [2.75, 18.89, 34.75], [0.82, 16.88, 34.75], [0.82, 16.88, 32.0], [2.75, 18.89, 32.0], [2.82, 18.94, 29.3], [0.79, 16.87, 29.26], [0.92, 1.0, 26.45], [2.46, 19.0, 25.79]], "largest_force_eV_per_A": 0.074}, "run_times": ["structure search with the learned potential PET-MAD and D3 (154 atoms): 140 s on 16 vCPUs (AMD EPYC).", "r²SCAN+rVV10 potentials and edges of a bulk crystal in our DFT code, 2 runs (2 to 7 atoms): 4 to 6 s each on 16 vCPUs (AMD EPYC).", "HSE06 band edges of a bulk crystal in our DFT code, 2 runs (2 to 7 atoms): 5 to 7 s each on 16 vCPUs (AMD EPYC).", "r²SCAN+rVV10 relaxation of a slab in our DFT code, 3 runs (70 to 154 atoms): 91 to 2,137 s each on 16 vCPUs (Intel Xeon).", "r²SCAN+rVV10 single point of a slab in our DFT code, 3 runs (70 to 154 atoms): 143 to 469 s each on 16 vCPUs (Intel Xeon)."]}